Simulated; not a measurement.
{"formula": "Ba6Bi2Al12O27", "space_group": "R3", "property": "elastic stiffness", "method": {"name": "r²SCAN, from the stresses under strains of about 1% with the atoms relaxed, at 0 K", "program": "dft", "known_error": "In our tests of r²SCAN on semiconductors and insulators without moments, the bulk modulus was typically 6% from the measured one (167 crystals), and the shear modulus 4%, mostly too high (57)."}, "notes": ["The constants are the independent ones, in Voigt's notation, with x along a and y in the plane of a and b.", "The first three moduli are a polycrystal's, as Hill's means of Reuss's and Voigt's bounds, and they give the sound speeds and the Debye temperature. The hydrostatic bulk modulus is a single crystal's, in the limit of zero pressure. The minimum conductivity is Cahill's estimate of what vibrations alone would carry in the same solid fully disordered, at high temperature, and isn't the crystal's.", "An elastically stable crystal can still have unstable vibrations.", "The values leave out spin–orbit coupling.", "The remaining notes are on the crystal's structure and ground state.", "With spin–orbit coupling a gap in r²SCAN is usually too narrow, so it needn't be nearer the real one than the gap without."], "caution": "The crystal's structure or ground state is in some doubt; see the notes after the results.", "structure": {"cell": {"a": 18.241, "c": 7.383}, "sites": [["Ba", "9b", 0.0808, 0.517, 0], ["Ba", "9b", 0.1878, 0.7721, 0.8231], ["Bi", "3a", 0, 0, 0.0215], ["Bi", "3a", 0, 0, 0.432], ["Al", "9b", 0.0163, 0.2772, 0.9434], ["Al", "9b", 0.0719, 0.682, 0.2079], ["Al", "9b", 0.0798, 0.885, 0.7808], ["Al", "9b", 0.1918, 0.0792, 0.7097], ["O", "9b", 0.015, 0.7242, 0.3131], ["O", "9b", 0.0243, 0.1422, 0.6389], ["O", "9b", 0.0551, 0.3754, 0.837], ["O", "9b", 0.0615, 0.592, 0.3146], ["O", "9b", 0.0816, 0.5127, 0.6184], ["O", "9b", 0.089, 0.0041, 0.2302], ["O", "9b", 0.137, 0.3969, 0.5049], ["O", "9b", 0.1441, 0.1211, 0.8584], ["O", "9b", 0.181, 0.7594, 0.2011]], "relaxed_in": "r²SCAN", "starting_structure": "a guess, made by putting other elements into another crystal's structure, and relaxing or resizing it with learned potentials"}, "values": {"bulk_modulus_GPa": 87.8, "shear_modulus_GPa": 46.2, "young_modulus_GPa": 118, "poisson_ratio": 0.28, "elastically_stable": true, "elastic_constants_GPa": {"C11": 150, "C12": 56.8, "C13": 58.3, "C33": 143, "C44": 47.5, "C14": 3.8, "C15": 1.6}, "density_g_per_cm3": 4.68, "hydrostatic_bulk_modulus_GPa": 87.8, "bulk_modulus_bounds_GPa": [87.8, 87.8], "shear_modulus_bounds_GPa": [46.0, 46.4], "universal_anisotropy_index": 0.04, "bulk_over_shear_modulus": 1.9, "young_moduli_along_x_y_z_GPa": [117, 117, 110], "linear_compressibilities_along_x_y_z_per_TPa": [3.71, 3.71, 3.96], "longitudinal_sound_speed_km_per_s": 5.65, "transverse_sound_speed_km_per_s": 3.14, "mean_sound_speed_km_per_s": 3.5, "debye_temperature_K": 422, "minimum_lattice_thermal_conductivity_W_per_m_K": 1.1}, "ground_state": {"method": "r²SCAN", "program": "dft", "energy_above_hull_meV_per_atom": 0, "magnetic_order": "none"}, "notes_on_the_results": {"notes": ["The remaining notes are on the crystal's structure and ground state.", "The ground state's band edges weren't searched for again with spin–orbit coupling, so its gap with that may be too wide.", "Without spin–orbit coupling, a wide gap in r²SCAN of an oxide of Bi is typically within about 10% of the measured edge of absorption."]}, "run_times": {"this_property": ["r²SCAN relaxation in a fixed cell for the elastic constants, 5 runs (47 atoms, 32 k-points): from 36 s (3 steps) to 95 s (5 steps) on 16 vCPUs (AMD EPYC), summing to 6.5 min."]}}